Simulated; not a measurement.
{"series": "Adsorption of RuCp2 on NHx-ended silicon nitride, beyond DFT", "what_changes": "its form and face", "about": "These values are gathered from the members' own records, and the series may have further members that aren't given here. A pair of members is compared in the methods that have both. The methods disagree on it if two put it in opposite orders, each by more than any stated margin, and it's otherwise too close to tell if one is within that margin. Signs are counted likewise. A percentage is null where the mean size is within the margin. Agreement between methods doesn't show that they're right.", "quantities": [{"quantity": "adsorption energy, in eV", "methods_and_checks": ["Plane-wave PAW DFT, with one adsorbate in a periodic slab's cell. A learned potential proposed the poses, r²SCAN+rVV10 relaxed the best, and the other functionals took its lowest structure, which they relaxed again on metals and left as it was elsewhere, so another form may be lower in them. Each value is for the lowest structure found in which the adsorbate stays whole, counted from the clean slab and the free adsorbate, and is negative for binding. A member that reacted in every start, or in effect in its lowest structure, is missing. Reactions weren't searched for and no barrier was calculated, so a member with no remark on a lower product may be only metastable too. Members can also differ in their cell, as each one's coverage shows, and unlike surfaces in their slab's thickness and in how fully they're ended. The methods beyond DFT are single points on r²SCAN+rVV10's structures. The RPA takes the whole slab and PBEsol's orbitals, and rSE adds renormalised single excitations. A CCSD(T)-corrected value is RPA+rSE's on the slab, or failing that r²SCAN+rVV10's, plus CCSD(T)'s difference from it on a capped cluster."], "members": [{"member": "β-Si₃N₄(0001) with 6.0 NH₂ and 6.0 NH per nm²", "note": "0.7 per nm²; no bond to the surface; in r²SCAN+rVV10 its class is unchecked against measurements; in CCSD(T) its class is unchecked against measurements; a value beyond DFT has a doubt", "CCSD(T)-corrected": -0.47, "RPA+rSE": -0.5, "RPA": -0.39, "r²SCAN+rVV10": -0.56, "rev-vdW-DF2": -0.47, "RPBE-D3": -0.57, "HSE06-D3": -0.62, "ωB97M-V": -0.62}, {"member": "amorphous Si₃N₄ with 4.3 NH₂ and 4.3 NH per nm²", "note": "0.9 per nm²; no bond to the surface; counted from a metastable form of the clean slab; in r²SCAN+rVV10 its class is unchecked against measurements; in CCSD(T) its class is unchecked against measurements; a value beyond DFT has a doubt", "CCSD(T)-corrected": -0.67, "RPA+rSE": -0.71, "RPA": -0.57, "r²SCAN+rVV10": -0.79, "rev-vdW-DF2": -0.67, "RPBE-D3": -0.8, "HSE06-D3": -0.87, "ωB97M-V": -0.87}], "agreement": {"margin": 0.05, "all methods": {"on_each_member's_sign": {"agree": 2, "disagree": 0}, "on_each_pair's_order": {"agree": 1, "disagree": 0}}, "RPA+rSE against CCSD(T)-corrected": {"on_each_member's_sign": {"agree": 2, "disagree": 0}, "on_each_pair's_order": {"agree": 1, "disagree": 0}, "mean_difference": -0.035, "mean_absolute_difference_as_percent_of_the_mean_size": 6.1, "mean_absolute_difference_in_changes_between_members_as_percent_of_their_mean_size": 5.0}, "RPA against CCSD(T)-corrected": {"on_each_member's_sign": {"agree": 2, "disagree": 0}, "on_each_pair's_order": {"agree": 1, "disagree": 0}, "mean_difference": 0.09, "mean_absolute_difference_as_percent_of_the_mean_size": 15.8, "mean_absolute_difference_in_changes_between_members_as_percent_of_their_mean_size": 10.0}, "r²SCAN+rVV10 against CCSD(T)-corrected": {"on_each_member's_sign": {"agree": 2, "disagree": 0}, "on_each_pair's_order": {"agree": 1, "disagree": 0}, "mean_difference": -0.105, "mean_absolute_difference_as_percent_of_the_mean_size": 18.4, "mean_absolute_difference_in_changes_between_members_as_percent_of_their_mean_size": 15.0}, "rev-vdW-DF2 against CCSD(T)-corrected": {"on_each_member's_sign": {"agree": 2, "disagree": 0}, "on_each_pair's_order": {"agree": 1, "disagree": 0}, "mean_difference": 0.0, "mean_absolute_difference_as_percent_of_the_mean_size": 0.0, "mean_absolute_difference_in_changes_between_members_as_percent_of_their_mean_size": 0.0}, "RPBE-D3 against CCSD(T)-corrected": {"on_each_member's_sign": {"agree": 2, "disagree": 0}, "on_each_pair's_order": {"agree": 1, "disagree": 0}, "mean_difference": -0.115, "mean_absolute_difference_as_percent_of_the_mean_size": 20.2, "mean_absolute_difference_in_changes_between_members_as_percent_of_their_mean_size": 15.0}, "HSE06-D3 against CCSD(T)-corrected": {"on_each_member's_sign": {"agree": 2, "disagree": 0}, "on_each_pair's_order": {"agree": 1, "disagree": 0}, "mean_difference": -0.175, "mean_absolute_difference_as_percent_of_the_mean_size": 30.7, "mean_absolute_difference_in_changes_between_members_as_percent_of_their_mean_size": 25.0}, "ωB97M-V against CCSD(T)-corrected": {"on_each_member's_sign": {"agree": 2, "disagree": 0}, "on_each_pair's_order": {"agree": 1, "disagree": 0}, "mean_difference": -0.175, "mean_absolute_difference_as_percent_of_the_mean_size": 30.7, "mean_absolute_difference_in_changes_between_members_as_percent_of_their_mean_size": 25.0}}}]}